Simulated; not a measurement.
{"formula": "Zr2Mn3Ge", "space_group": "P6_3/mmc", "property": "orbital make-up of the electronic states", "method": {"name": "r²SCAN, with Löwdin's projections of the states", "program": "our DFT code", "known_error": "In our tests on 61 crystals, our DFT code and VASP agreed within 0.05 eV on a centre and 1 point on a share nine times in ten, but another choice of orbitals often changes a share by 10 to 60% of itself, and typically moves a centre by 0.1 eV, or by 0.3 for an early metal's d and 0.7 for a metal's p."}, "notes": ["Our DFT code projects the states on free atoms' orbitals, made orthogonal by Löwdin's method, and our own script averages over energy, so counts and shares are approximate.", "A shell's centre is the mean energy of the middle 80% of its filled states, over all its element's atoms, and its marks are the means around their 10% and 90% points. Its count includes its share of the bonds, so a formally empty shell has one too.", "Energies are from the Fermi level, and states are counted down to −12 eV, or −17 for Zr 4d, Ge 4s and Ge 4p. A shell may have gaps between its marks, so its centre is a mean and needn't be a level. Weight in a distant band can pull a mark far out, and the centre too.", "Densities of states are of both spins, and are converged to about 5%, except beside narrow peaks and in dips. Those at the Fermi level are averaged over about 0.1 eV, so beside a steep edge they take in its tail.", "The rest of the states lies in shells that aren't named, such as most elements' outer s, or in no orbital, as between the atoms. Most metals' empty p shells aren't projected on, so their neighbours' counts and shares take in part of that weight.", "The remaining notes are on the crystal's structure and ground state.", "r²SCAN can give a metal moments that are too large, or that the real one lacks, and can choose the wrong order.", "r²SCAN's large moments on Mn made several metals' volumes over 5% too large in our tests."], "caution": "The crystal's structure or ground state is in some doubt; see the notes after the results.", "values": {"filled_shells": {"Zr 4d": {"electrons_per_atom": 3.2, "centre_eV": -1.79, "lower_mark_eV": -4.3, "upper_mark_eV": -0.4}, "Mn 3d": {"electrons_per_atom": 5.7, "centre_eV": -2.57, "lower_mark_eV": -4.0, "upper_mark_eV": -0.8}, "Ge 4s": {"electrons_per_atom": 1.4, "centre_eV": -9.45, "lower_mark_eV": -10.2, "upper_mark_eV": -4.6}, "Ge 4p": {"electrons_per_atom": 3.4, "centre_eV": -3.47, "lower_mark_eV": -5.5, "upper_mark_eV": -0.9}}, "states_at_the_fermi_level_per_eV_per_atom": 0.55, "mean_states_per_eV_per_atom_in_ranges_from_the_fermi_level": {"−1.5 to 0 eV": 0.96, "−0.3 to 0 eV": 0.68, "0 to 0.3 eV": 0.5, "0 to 1.5 eV": 0.79}, "shares_at_the_fermi_level_percent": {"Mn 3d": 40, "Zr 4d": 34, "Ge 4p": 5, "the rest": 20}, "states_at_the_fermi_level_per_eV_per_atom_of_its_element": {"Zr 4d": 0.57, "Mn 3d": 0.45, "Ge 4s": 0.011, "Ge 4p": 0.17}}, "structure": {"cell": {"a": 5.292, "c": 8.311}, "sites": [["Zr", "4f", "1/3", "2/3", 0.0552], ["Mn", "6h", 0.8291, 0.6582, 0.25], ["Ge", "2a", 0, 0, 0]], "relaxed_in": "r²SCAN", "starting_structure": "a guess, made by putting other elements into another crystal's structure, and relaxing or resizing it with learned potentials"}, "ground_state": {"method": "r²SCAN", "program": "our DFT code", "energy_above_hull_meV_per_atom": 63, "magnetic_order": "antiferromagnetic"}, "notes_on_the_results": {"notes": ["Within 1.5 eV of the Fermi level the density of states, per eV and atom and averaged over about 0.1 eV, is highest (1.35) at −1.20 eV. Within 1.5 eV of the Fermi level it is lowest (0.50) at +0.10 eV.", "The remaining notes are on the crystal's structure and ground state.", "In its magnetic order, a distortion strains the crystal by up to 0.4% and shifts atoms by up to 0.04 Å, which is averaged out in the structure that is given."]}, "run_times": {"this_property": ["Our DFT code, r²SCAN single point with density of states (24 atoms, 140 k-points, 832-point k-mesh for the density of states, spin-polarised): 2.6 min on 16 vCPUs (AMD EPYC)."]}}